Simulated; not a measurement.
{"formula": "Fr2PoCl6", "space_group": "Fm-3m", "property": "band gap", "method": {"name": "HSE06, without phonons or spin–orbit coupling, but for the values that name the coupling", "program": "dft", "known_error": "We have no test against measurement on compounds of Po or At, and in our tests on 56 of Tl, Pb or Bi, HSE06 without spin–orbit coupling missed the measured gap by 0.5 eV on average, and was usually too wide."}, "notes": ["The change that spin–orbit coupling makes to the gap is from HSE06 made self-consistent with it.", "In our tests on 16 gaps under 4 eV, HSE06 with the coupling was 0.2 eV narrower than measured on average, and it can be 1 eV narrower in an ionic crystal.", "The remaining notes are on the crystal's structure and ground state.", "Nearly all the compounds of Fr and Po from which the hull is built are copies of like elements' compounds, so a missing competing phase is likelier than usual."], "values": {"band_gap_eV": 4.09, "gap_type": "indirect", "valence_top_at": "W", "conduction_bottom_at": "L", "least_direct_gap_eV": 4.3, "least_direct_gap_at": "L", "band_gap_with_spin_orbit_eV": 2.97, "least_direct_gap_with_spin_orbit_eV": 3.29}, "structure": {"cell": {"a": 10.579}, "sites": [["Fr", "8c", 0.25, 0.25, 0.25], ["Po", "4a", 0, 0, 0], ["Cl", "24e", 0.2469, 0, 0]], "relaxed_in": "r²SCAN+rVV10", "starting_structure": "a guess, made by putting other elements into another crystal's structure, with its cell estimated from like compounds, by learned potentials and a fit to DFT's volumes"}, "ground_state": {"method": "r²SCAN+rVV10", "program": "dft", "energy_above_hull_meV_per_atom": 0, "band_gap_eV": 3.56, "band_gap_with_spin_orbit_eV": 2.5, "magnetic_order": "none"}, "run_times": {"this_property": ["HSE06 single point with band energies (9 atoms, 16 k-points, bands at 2 k-points): 28 s on 16 vCPUs (Intel Xeon).", "HSE06+SOC single point with band energies (9 atoms, 16 k-points, bands at 2 k-points): 1.7 min on 32 vCPUs (AMD EPYC).", "Together these used 61 vCPU-minutes."]}}